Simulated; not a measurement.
{"film": "amorphous Ga₂O₃", "defect": "one F in place of an O", "series": "F atoms in place of O in amorphous Ga₂O₃, from site to site", "method": "Plane-wave PAW DFT in our DFT code, at the one k-point (¼, ¼, ¼) and at the film's own fixed lattice. r²SCAN found the structures, with the middle of a smooth cutoff at 330 eV in the searches and then at 540 eV. HSE06, DD-PBE0 and HISS are single points at those structures, at 510 eV. DD-PBE0 has 1/ε∞ = 0.307 of exact exchange, by the film's calculated ε∞, and HISS is a double range-separated hybrid. An even number of electrons was relaxed without spin, and then tested for a lower magnetic state in r²SCAN, but not in the hybrids. \"HSE06, relaxed\" is no single point, but has each structure converged again in HSE06. At each charge DFT relaxed starting structures about the site. Where a first round of those gave a form of the wanted sort, with an even number of electrons, a learned potential proposed more. The lowest form of that sort was taken, which needn't be the lowest in the cell. Where hops were searched, it then settled, step by step, into any lower minimum that it reaches with its charge kept, either over less than 0.2 eV or, if that minimum is no hop away, by a way no higher than its lowest hop. The film wasn't annealed about it. At +1 it's the ion F⁻ at the chosen O's site, or within 2.5 Å of it. At −1, r²SCAN searched for a form that traps two further electrons on metals, of which one lies within 4.2 Å of that site or of the ion. Where there is none, or the level (+1/−1) lies over the conduction edge, it's a shallow donor as far as this search shows, and any such trap is at most metastable. Its starts had the ion at or beside its site, so that form and level are for an ion that has had no time to diffuse away. Parting into a neutral vacancy and a distant ion is often lower, and is estimated apart, where both were calculated. That adds the vacancy's formation energy to that of the added ion that is its cell's lowest in r²SCAN, with no interaction or barrier. Charge 0 wasn't searched, since all three traps of one electron that we tested gave it to the band in a larger cell. A hop moves the defect by over 1.5 Å, or changes which anions are bonded to each other. It keeps its charge all the way, and in r²SCAN has a barrier back of at least 0.15 eV. Ways on which the charge leaves for a band weren't aimed at, and don't count. A move of under 2.5 Å counts only if the ion both loses a metal and gains one. Changing places with an O was hardly searched. A hop may only cross the void that it's in, and leaving that can take several times as much, so the lowest doesn't show how mobile it is. Its hops were aimed at places between the film's atoms. Most leave its own site vacant, though an O may move in. Those by way of a second vacancy, which may be far lower, weren't searched. A hop's barrier is r²SCAN's highest saddle over the start, with no zero-point energy or correction for images. Where it has several, those within 0.1 eV of that one were tested too, and some lower ones, as where its prefactor is large. Its rate adds the waiting time over any of them that lengthens the wait by a quarter or more in some method. An untested one may still be the slowest. A rate is along that one way, and counts no time in any minimum but the start. A hop's end may fall further. A single hop may be undone, so these aren't the activation energies of diffusion. Climbing-image nudged elastic bands (NEBs) ran towards the likeliest neighbouring minima. A saddle was sought at each hump, and any that converged was relaxed down both sides, until saddles, or NEBs with no hump, joined the two ends, or a few rounds had run. The lowest hops found are given, with each sort of end in turn. Rates are from harmonic transition-state theory with quantum modes and no thermal expansion, times Skodje and Truhlar's tunnelling factor for a parabolic barrier. A prefactor is one saddle's rate divided by exp(−barrier/kT), so it includes the zero-point energy, which the barrier leaves out. Every method's rate has r²SCAN's prefactor, in which any other mode within 15 cm⁻¹ of zero counts as 15. The modes are the whole cell's, at the lower cutoff. Structures and charges are r²SCAN's. A way that was still unjoined after a few rounds of NEBs was dropped, unless those put it under every joined hop, in which case more were run. In, Ga and Zn count as bonded to O, F or N within 2.65, 2.35 and 2.5 Å, and to Cl within 0.35 more. Two anions are bonded within 2.1 Å, or 2.3 with Cl. A metal's count of O leaves out an added O₂. Its bond to O is broken or made if it passes that length by 0.15 Å on both sides.", "film's_making": "The film is modelled by 8 cubic, periodic and stoichiometric cells of 180 atoms, with no surface and no hydrogen of their own. A learned potential cooled each from a melt, at 10 K/ps from 1,900 to 700 K, at no pressure. r²SCAN relaxed the cells to zero pressure, though a cube keeps a shear stress of about 1 GPa, and aged them: it put a vacancy (neutral, and +2) or a proton at each O, or a hydride beside each metal atom, relaxed, undid that and relaxed again, and kept any form that was over 0.04 eV lower with no O–O or metal–metal bond. A wider search can still find lower ones. A sputtered or ALD film isn't made so, and its structure may differ.", "known_errors": "At 14 sites of seven such defects in two compositions, r²SCAN's search was repeated with about twice the starts and paths. Two, of F and Cl in an O's place, found lower starts and hadn't ended. Of the others' 14 lowest barriers, eight stayed within 0.05 eV, and six fell, by 3 to 23%, so a lower hop is often missed. Converged again in cells four times as large, in r²SCAN at the lower cutoff, 13 barriers moved by 0.06 eV (root mean square; 4% of their mean), and one of them by about 20%. Another, which moves 26 atoms, didn't converge there. At the same structures, 94 r²SCAN barriers, none of them O₂'s, differed in VASP by 0.05 eV (root mean square; 4% of their mean), and the oxide ion's by 9%. Against the RPA at the same structures, 131 barriers of F, Cl, N₂ and the oxide ion differed by 8% in r²SCAN, 4% in HSE06, 5% in DD-PBE0 and 14% in HISS (root mean squares, over their mean of 1.3 eV). These defects' prefactors weren't tested, and nor was the harmonic approximation.", "lab_check": "We know of no measured barrier or rate that is surely this defect's, so these values are unchecked.", "cell": {"atoms": "Ga72 O108", "side_Å": 12.74, "film's_density_g/cm³": 5.26}, "site": "cell 3, site 104 (Ga3), an O that was chosen at random, apart from its cell's others", "charges": [{"charge": "+1", "start": {"it_is": "a fluoride ion", "its_anions": [{"atom": "F", "its_metals_(and_how_many_O_each_has)": "Ga at 1.90 Å (4 O), Ga at 2.06 Å (4 O), Ga at 2.09 Å (4 O)", "Bader_charge_e": -0.79}]}, "search": "18 relaxations at neighbouring places, 20 NEBs and 17 saddles, some of which may be the same", "hops": [{"hop": "F changes places with an O", "its_move_Å": 2.6, "its_metals": {"kept": "Ga2", "lost": "Ga", "gained": "Ga2"}, "from_its_site_at_the_start_and_the_end_Å": [0.1, 2.5], "an_O_ends_within_1_Å_of_where_it_was": true, "saddles_on_the_way": 2, "film's_change": {"furthest_move": "F by 2.60 Å", "move_over_0.5_Å": "1 F and 1 O", "bonds_broken": "2 Ga–O", "bonds_made": "1 Ga–O"}, "saddle": {"its_unstable_mode_moves_most": "F", "its_anions": [{"atom": "F", "its_metals_(and_how_many_O_each_has)": "Ga at 1.94 Å (4 O), Ga at 2.03 Å (4 O)", "Bader_charge_e": -0.81}], "atoms_within_3.5_Å_of_the_moving_F_xyz": "F 0.00 0.00 0.00; Ga 0.12 0.07 1.94; Ga -1.89 -0.66 -0.34; O -1.69 -0.41 1.48; O -0.91 -0.75 -2.01; O 1.77 0.73 1.39; Ga 1.95 1.34 -0.37; O 1.60 0.13 -1.79; Ga 0.63 -1.76 -1.71; O -1.34 1.82 -1.67; Ga 0.00 0.95 -2.85; O 1.32 -2.77 -0.43; O 0.81 -1.56 2.63; O 1.00 2.92 -0.79; O -0.81 2.77 1.46; Ga -0.91 3.09 -0.39; Ga 1.23 -2.86 1.35", "imaginary_wavenumber_cm⁻¹": 142}, "end": {"it_is": "a fluoride ion", "its_anions": [{"atom": "F", "its_metals_(and_how_many_O_each_has)": "Ga at 2.06 Å (4 O), Ga at 2.08 Å (5 O), Ga at 2.20 Å (4 O), Ga at 2.23 Å (4 O)", "Bader_charge_e": -0.82}]}, "end_over_the_start_eV": {"r²SCAN": -0.31, "HSE06": -0.35, "DD-PBE0": -0.38, "HISS": -0.44, "HSE06, relaxed": -0.34}, "barrier_eV": {"r²SCAN": 1.47, "HSE06": 1.49, "DD-PBE0": 1.52, "HISS": 1.58, "HSE06, relaxed": 1.49}, "barrier's_range_across_methods": {"eV": 0.11, "percent_of_their_mean": 7}, "zero-point_change_eV": -0.01, "rates": {"100 °C": {"prefactor_THz": 9.2, "log10_of_the_rate_per_second": {"r²SCAN": -6.8, "HSE06": -7.2, "DD-PBE0": -7.6, "HISS": -8.3, "HSE06, relaxed": -7.1}, "range_in_decades": 1.5}, "250 °C": {"prefactor_THz": 9.4, "log10_of_the_rate_per_second": {"r²SCAN": -1.2, "HSE06": -1.4, "DD-PBE0": -1.7, "HISS": -2.2, "HSE06, relaxed": -1.4}, "range_in_decades": 1.1}, "400 °C": {"prefactor_THz": 9.4, "log10_of_the_rate_per_second": {"r²SCAN": 2.0, "HSE06": 1.8, "DD-PBE0": 1.6, "HISS": 1.2, "HSE06, relaxed": 1.8}, "range_in_decades": 0.8}}}], "barriers_of_the_other_hops_that_were_found,_in_r²SCAN_at_the_lower_cutoff_eV": [1.7, 1.92, 2.74, 3.44], "notes": ["r²SCAN's search also met a minimum 0.31 eV under the start, with the defect 2.6 Å away and 2 of the atoms moved by over 0.5 Å."]}], "note_on_the_runs": "A run of rough relaxations has up to four, with the time of all and the steps of the longest.", "run_times": ["rough r²SCAN relaxations of a search, in our DFT code, 5 runs (180 atoms): 344 to 1,726 s each on 4 vCPUs (AMD EPYC, Intel Xeon).", "rough r²SCAN bands, with their saddles and descents, in our DFT code, 20 runs (180 atoms): 388 to 3,164 s each on 4 vCPUs (AMD EPYC, Intel Xeon).", "r²SCAN saddle search and single point, in our DFT code (180 atoms): 523 s on 8 vCPUs (Intel Xeon).", "single points in HSE06, DD-PBE0, HISS, with the search for lower states, in our DFT code, 2 runs (180 atoms): 44 to 65 s each on one H100.", "HSE06 saddle search and single point, in our DFT code (180 atoms): 39 s on one H100.", "r²SCAN relaxation and single point, in our DFT code (180 atoms): 416 s on 8 vCPUs (Intel Xeon).", "HSE06 relaxation and single point, in our DFT code (180 atoms): 24 s on one H100.", "the whole cell's rough r²SCAN force constants, by finite differences, in our DFT code, 2 runs (180 atoms): 220 to 226 s each on one H100."]}